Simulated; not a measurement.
{"formula": "Ra3Bi2MgO9", "space_group": "P-3m1", "property": "Bader charges", "method": {"name": "r²SCAN, with Bader's analysis of the density", "program": "our DFT code", "known_error": "In our tests on over 100 crystals, our DFT code's and VASP's mean charges of an element differed by 0.01 e in the median, and by about 0.3 e at most, in perchlorates, where our DFT code's match a calculation with all the electrons."}, "notes": ["Sites are numbered by element in the order of the structure's list, and are given only where an element's atoms differ by 0.05 e or more.", "A Bader charge is not an oxidation state: in a salt it's usually smaller, and in an alloy it also counts how the atoms share the space.", "Our own script averages the atoms' charges, and gives any maximum of the density on a bond between two like atoms of a non-metal or metalloid to those atoms.", "Electrons between the atoms, as in an electride, count as an atom's unless the density has a maximum there.", "The values leave out spin–orbit coupling.", "The remaining notes are on the crystal's structure and ground state.", "Nearly all the compounds of Ra from which the hull is built are copies of like elements' compounds, so a missing competing phase is likelier than usual."], "caution": "The crystal's structure or ground state is in some doubt; see the notes after the results.", "values": {"mean_charges_e": {"Ra": 1.63, "Bi": 2.53, "Mg": 1.78, "O": -1.3}, "charges_of_unlike_sites_e": {"O1": -1.26, "O2": -1.32}, "mean_basin_volumes_Å3": {"Ra": 25.1, "Bi": 12.3, "Mg": 4.9, "O": 14.0}}, "structure": {"cell": {"a": 6.013, "c": 7.377}, "sites": [["Ra", "1a", 0, 0, 0], ["Ra", "2d", "1/3", "2/3", 0.3392], ["Bi", "2d", "1/3", "2/3", 0.8216], ["Mg", "1b", 0, 0, 0.5], ["O", "3e", 0.5, 0, 0], ["O", "6i", 0.1669, 0.8331, 0.6691]], "relaxed_in": "r²SCAN", "starting_structure": "a guess, made by putting other elements into another crystal's structure, with its cell estimated from like compounds, by learned potentials and a fit to DFT's volumes"}, "ground_state": {"method": "r²SCAN", "program": "our DFT code", "energy_above_hull_meV_per_atom": 0, "magnetic_order": "none"}, "notes_on_the_results": {"notes": ["The remaining notes are on the crystal's structure and ground state.", "The ground state's bands, in r²SCAN, touch or overlap only slightly, and that functional can close a real gap.", "Spin–orbit coupling takes the ground state's density of states at the Fermi level from 0.04 to 0.00 per eV per atom."]}, "run_times": {"this_property": ["Our DFT code, r²SCAN single point with Bader charges (15 atoms, 448 k-points): 12 s on 16 vCPUs (Intel Xeon)."]}}